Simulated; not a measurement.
{"reaction": "CoCl2 + HI → CoHCl2I", "what": "Oxidative addition in the gas: the metal inserts into the I–H bond of HI.", "about": "One reaction of two uncharged molecules in the gas. The first is a precursor for atomic layer or chemical vapour deposition, a fragment of one or the product of its earlier exchanges, and the other a co-reactant, etchant, by-product or radical that it may meet. Such reactions run where doses overlap, and are only analogues of those on a surface. The reaction was listed by rule, so the same pair may react faster in another way, and its molecules may never have been made. Each is taken as a monomer, though some, such as BH3 and many of Al's, dimerise. Formulas show which atoms are joined, and no multiple bonds.", "method": {"program": "PySCF 2.15.1, in Gaussian basis sets with density fitting. Elements beyond Kr have scalar-relativistic core potentials, and lighter ones no relativity.", "search": "The learned potential OrbMol-v2 searched each molecule's shapes, conformers and spins. It sought the path from random guesses with the bonds half made, and by drawing the free molecules together, and followed each saddle down on both sides. Isomers of one complex are taken to interconvert freely.", "structures": "The lowest few forms of each molecule and the lowest path's saddles were relaxed in ωB97X-D3(BJ), in def2-TZVP with def2-SVP on C and H. So were that path's intermediates, and the reactants' complex and the deepest one where the potential binds them by over 34 kJ/mol, in one whole spin. That functional also gave the harmonic vibrations (by finite differences), the dipoles, the Mayer bond orders and the Hirshfeld charges, whose free atoms are spherical, spin-restricted Hartree–Fock ones.", "energies": "Single points on those structures in def2-TZVPD, with no counterpoise correction. ωB97M-V is the main method, and each molecule has the spin that is lowest in it. Open shells are unrestricted, and so is a singlet saddle, pair's complex or molecule with a partly filled d shell, where ωB97X-D3(BJ) finds that lower. Those states were tested for stability only in that functional, from which the others start. The d⁰ molecules of Cr, Ru and Os were tested too, unless a doubt says otherwise, but are taken as open shells only where all four functionals prefer that by 8 kJ/mol or more, since exact exchange favours it. Other singlet molecules are restricted and untested. r²SCAN has no exact exchange, and usually puts barriers too low. Spin–orbit coupling is left out, but for the levels of free O, OH and halogen atoms, which are from separate first-order PBE0 runs in our DFT code.", "thermal_terms": "Ideal gases at 1 bar, of rigid rotors with unscaled harmonic vibrations, each in one conformer. The entropy of modes under about 100 cm⁻¹ is damped by Grimme's formula. All the methods share these terms."}, "known_errors": ["Against measurements on small molecules, ωB97M-V missed three of our five marks. Its reaction enthalpies are off by 7 kJ/mol on average (8%) in 27 cases with no transition metal, which passed, and by 20 (24%) in 14 with one, which missed. Its 16 rates of abstraction are off threefold on average, which passed. Its 12 other rates are off twentyfold, and their changes between like cases by 106%, which missed. The worst are its only two of transition metals: Ti(NMe2)4 with NH3 is ten million times too slow, for no known reason, and Fe(CO)4 with H2, which changes spin, 20,000 times too fast. Its 20 activation energies are off by 7 kJ/mol (42%), which missed. In that order CCSD(T), which lacks that Ti case, is off by 6%, 16%, elevenfold, eightfold and 21%. Four more cases have no calculated rate. Nearly all the rates are of silanes and germanes, and none is of Mo, W, Ru, Rh or Ir, nor of an exchange between centres, a silylation, an addition to an oxo or a transfer of O.", "In 47 random cases with a rate, most of them small, a separate search from other random starts gave one over ten times higher in 1 (2%), by 300,000 times, and over ten times lower in 2.", "DFT refines only the potential's lowest saddle for a stage, unless that fails. "], "molecules": {"CoCl2": {"spin": "quartet", "charges_e": ["Co +0.44"], "dipole_D": 0.0, "symmetry_number": 2}, "HI": {"spin": "singlet", "reacting_bonds": ["I–H 1.61 Å, order 0.99"], "charges_e": ["I -0.06"], "dipole_D": 0.51, "symmetry_number": 1}, "CoHCl2I": {"spin": "doublet", "other_spins_over_it_kJ_mol": {"quartet": {"ωB97M-V": 4.9, "PW6B95-D3(BJ)": 6.2, "PBE0-D3(BJ)": 5.2, "r²SCAN-D4": 8.6}}, "reacting_bonds": ["Co–I 2.61 Å, order 0.58", "Co–H 1.46 Å, order 0.82"], "charges_e": ["Co +0.21"], "dipole_D": 1.36, "symmetry_number": 1}}, "the_parted_bond_in_the_product": "I–H 3.73 Å, order 0.00", "reaction_enthalpy_at_298_K_kJ_mol": {"ωB97M-V": 154.1, "PW6B95-D3(BJ)": 134.7, "PBE0-D3(BJ)": 132.1, "r²SCAN-D4": 84.5, "range": "69.6 kJ/mol, 55% of their mean size", "signs": "agree"}, "of_which_zero_point_kJ_mol": 3.1, "reaction_entropy_at_298_K_J_mol_K": -111.0, "ωB97M-V_reaction_free_energy_at_1_bar_kJ_mol": {"100 °C": 195.5, "200 °C": 206.5, "300 °C": 217.4, "400 °C": 228.1}, "paths": [{"whole_spin": "doublet", "tries": 240, "path": "None was found, which doesn't show that the reaction is slow."}, {"whole_spin": "quartet", "tries": 216, "path": "The lowest found, which DFT didn't confirm whole, so it has no rate. A lower one may exist.", "another_search": "Those tries were in two searches, of which the other found no path.", "stages": [{"no_saddle_in_DFT": "The potential has one between the reactants' complex and the product. DFT converged one from it, but its descents didn't reach those minima.", "electronic_energy_of_the_potentials_saddle_over_the_free_reactants_kJ_mol": {"ωB97M-V": 185.0, "PW6B95-D3(BJ)": 166.1, "PBE0-D3(BJ)": 162.9, "r²SCAN-D4": 72.2, "range": "112.8 kJ/mol, 77% of their mean size", "signs": "agree"}}], "lowest_complexes_found": [{"what": "the reactants' complex", "enthalpy_over_the_free_reactants_at_298_K_kJ_mol": {"ωB97M-V": -35.8, "PW6B95-D3(BJ)": -39.7, "PBE0-D3(BJ)": -42.8, "r²SCAN-D4": -40.6, "range": "7.0 kJ/mol, 18% of their mean size", "signs": "agree"}, "entropy_at_298_K_J_mol_K": -102.5, "parting": ["I–H 1.61 Å, order 0.96"], "forming": ["Co–I 2.71 Å, order 0.46", "Co–H 3.28 Å, order 0.00"], "charge_on_the_first_reactants_atoms_e": -0.27, "spin_on_them": 2.92}]}], "doubts": ["Some of these results are doubtful; see the notes after them."], "notes_on_the_results": {"doubts": ["CoHCl2I mixes spins (⟨S²⟩ is 1.79 in ωB97M-V, for 0.75), so one determinant describes it poorly, and nothing was projected out.", "In ωB97X-D3(BJ) CoHCl2I has a quartet form at least 188 kJ/mol lower, in which a new H–I bond has formed and a ligand has left the Co, so it may not last."]}, "run_times": ["search over shapes, conformers and spins, with the learned potential OrbMol-v2, 3 runs (2 to 5 atoms): 7 to 31 s each on 4 vCPUs (AMD EPYC, Intel Xeon).", "ωB97X-D3(BJ) relaxations and vibrations, and single points in four functionals, in PySCF, 2 runs (3 to 5 atoms): 1,022 to 3,312 s each on 16 vCPUs (AMD EPYC).", "ωB97X-D3(BJ) relaxations and vibrations, and single points in four functionals, in PySCF (2 atoms): 11 s on 4 vCPUs (AMD EPYC).", "search for a reaction's path, with the learned potential OrbMol-v2, 4 runs (5 atoms): 109 to 213 s each on 16 vCPUs (AMD EPYC).", "ωB97X-D3(BJ) relaxation of a complex, its vibrations, and single points in four functionals, in PySCF, 2 runs (5 atoms): 766 to 839 s each on 8 vCPUs (AMD EPYC, Intel Xeon).", "ωB97X-D3(BJ) saddle search and vibrations, and single points in four functionals, in PySCF (5 atoms): 1,814 s on 8 vCPUs (Intel Xeon)."]}